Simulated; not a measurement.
{"reaction": "MoCp2 + CH4 → MoH(CH3)Cp2", "what": "Oxidative addition in the gas: the metal inserts into the C–H bond of CH4.", "abbreviations": {"Cp": "cyclopentadienyl, C5H5"}, "about": "One reaction of two uncharged molecules in the gas. The first is a precursor for atomic layer or chemical vapour deposition, a fragment of one or the product of its earlier exchanges, and the other a co-reactant, etchant, by-product or radical that it may meet. Such reactions run where doses overlap, and are only analogues of those on a surface. The reaction was listed by rule, so the same pair may react faster in another way, and its molecules may never have been made. Each is taken as a monomer, though some, such as BH3 and many of Al's, dimerise. Formulas show which atoms are joined, and no multiple bonds.", "method": {"program": "PySCF 2.15.1, in Gaussian basis sets with density fitting. Elements beyond Kr have scalar-relativistic core potentials, and lighter ones no relativity.", "search": "The learned potential OrbMol-v2 searched each molecule's shapes, conformers and spins. It sought the path from random guesses with the bonds half made, and by drawing the free molecules together, and followed each saddle down on both sides. Isomers of one complex are taken to interconvert freely.", "structures": "The lowest few forms of each molecule and the lowest path's saddles were relaxed in ωB97X-D3(BJ), in def2-TZVP with def2-SVP on C and H. So were that path's intermediates, and the reactants' complex and the deepest one where the potential binds them by over 34 kJ/mol, in one whole spin. That functional also gave the harmonic vibrations (by finite differences), the dipoles, the Mayer bond orders and the Hirshfeld charges, whose free atoms are spherical, spin-restricted Hartree–Fock ones.", "energies": "Single points on those structures in def2-TZVPD, with no counterpoise correction. ωB97M-V is the main method, and each molecule has the spin that is lowest in it. Open shells are unrestricted, and so is a singlet saddle, pair's complex or molecule with a partly filled d shell, where ωB97X-D3(BJ) finds that lower. Those states were tested for stability only in that functional, from which the others start. The d⁰ molecules of Cr, Ru and Os were tested too, unless a doubt says otherwise, but are taken as open shells only where all four functionals prefer that by 8 kJ/mol or more, since exact exchange favours it. Other singlet molecules are restricted and untested. r²SCAN has no exact exchange, and usually puts barriers too low. Spin–orbit coupling is left out, but for the levels of free O, OH and halogen atoms, which are from separate first-order PBE0 runs in our DFT code.", "thermal_terms": "Ideal gases at 1 bar, of rigid rotors with unscaled harmonic vibrations, each in one conformer. The entropy of modes under about 100 cm⁻¹ is damped by Grimme's formula. All the methods share these terms.", "rates": "Transition-state theory from the free reactants over each saddle, with Eckart's tunnelling. That is in series with their meeting, as hard spheres 5 Å across, and with the products' parting, by detailed balance with such a meeting (or for a single product, with its falling apart at kT/h). They're forward rates, in the limit of high pressure, with any complex in a steady state. An error of 10 kJ/mol changes one eightfold at 300 °C. The shared entropies' error can be tenfold too, and isn't in the spread."}, "known_errors": ["Against measurements on small molecules, ωB97M-V missed three of our five marks. Its reaction enthalpies are off by 7 kJ/mol on average (8%) in 27 cases with no transition metal, which passed, and by 20 (24%) in 14 with one, which missed. Its 16 rates of abstraction are off threefold on average, which passed. Its 12 other rates are off twentyfold, and their changes between like cases by 106%, which missed. The worst are its only two of transition metals: Ti(NMe2)4 with NH3 is ten million times too slow, for no known reason, and Fe(CO)4 with H2, which changes spin, 20,000 times too fast. Its 20 activation energies are off by 7 kJ/mol (42%), which missed. In that order CCSD(T), which lacks that Ti case, is off by 6%, 16%, elevenfold, eightfold and 21%. Four more cases have no calculated rate. Nearly all the rates are of silanes and germanes, and none is of Mo, W, Ru, Rh or Ir, nor of an exchange between centres, a silylation, an addition to an oxo or a transfer of O.", "In 47 random cases with a rate, most of them small, a separate search from other random starts gave one over ten times higher in 1 (2%), by 300,000 times, and over ten times lower in 2.", "DFT refines only the potential's lowest saddle for a stage, unless that fails. "], "molecules": {"MoCp2": {"spin": "triplet", "other_spins_over_it_kJ_mol": {"singlet, as one determinant that mixes spins (⟨S²⟩ is 0.99 in ωB97M-V), so the pure spin's gap can be twice this": {"ωB97M-V": 22.6, "PW6B95-D3(BJ)": 20.4, "PBE0-D3(BJ)": 22.7, "r²SCAN-D4": 25.3}}, "charges_e": ["Mo +0.36"], "dipole_D": 0.05, "symmetry_number": 10}, "CH4": {"spin": "singlet", "reacting_bonds": ["C–H 1.10 Å, order 1.00"], "dipole_D": 0.0, "symmetry_number": 12}, "MoH(CH3)Cp2": {"spin": "singlet", "reacting_bonds": ["Mo–C 2.23 Å, order 0.96", "Mo–H 1.67 Å, order 0.83"], "charges_e": ["Mo +0.42"], "dipole_D": 1.85, "symmetry_number": 1}}, "the_parted_bond_in_the_product": "C–H 2.40 Å, order 0.00", "reaction_enthalpy_at_298_K_kJ_mol": {"ωB97M-V": -9.2, "PW6B95-D3(BJ)": -17.2, "PBE0-D3(BJ)": -14.7, "r²SCAN-D4": -25.0, "range": "15.8 kJ/mol, 96% of their mean size", "signs": "agree"}, "of_which_zero_point_kJ_mol": 11.4, "reaction_entropy_at_298_K_J_mol_K": -164.7, "ωB97M-V_reaction_free_energy_at_1_bar_kJ_mol": {"100 °C": 51.8, "200 °C": 67.3, "300 °C": 82.6, "400 °C": 97.6}, "paths": [{"whole_spin": "singlet", "tries": 184, "path": "The lowest found. A lower one may exist.", "stages": [{"saddle_between": "the reactants' complex and the product, by descents on the potential, whose saddle is like this one", "imaginary_mode_cm-1": "872i", "enthalpy_over_the_free_reactants_at_298_K_kJ_mol": {"ωB97M-V": 62.6, "PW6B95-D3(BJ)": 50.9, "PBE0-D3(BJ)": 51.8, "r²SCAN-D4": 47.9, "range": "14.7 kJ/mol, 28% of their mean size", "signs": "agree"}, "of_which_zero_point_kJ_mol": 6.4, "entropy_at_298_K_J_mol_K": -165.4, "parting": ["C–H 1.39 Å, order 0.41"], "forming": ["Mo–C 2.38 Å, order 0.57", "Mo–H 1.72 Å, order 0.51"], "charge_on_the_first_reactants_atoms_e": 0.07, "structure_Å": "Mo 0.00 0.00 0.00; C -0.43 1.55 -1.58; H -1.19 1.44 -2.35; C -0.59 2.18 -0.32; H -1.51 2.62 0.06; C 0.68 2.16 0.35; H 0.88 2.56 1.34; C 1.64 1.53 -0.47; H 2.70 1.42 -0.27; C 0.95 1.14 -1.67; H 1.41 0.66 -2.53; C -0.93 -1.68 -1.17; H -1.66 -1.54 -1.97; C -1.23 -1.91 0.20; H -2.22 -1.95 0.64; C 0.02 -2.12 0.88; H 0.13 -2.31 1.95; C 1.09 -2.02 -0.04; H 2.14 -2.18 0.17; C 0.50 -1.74 -1.31; H 1.04 -1.64 -2.25; C -0.34 0.34 2.32; H -1.17 0.33 1.21; H 0.72 0.21 2.58; H -0.93 -0.40 2.89; H -0.66 1.34 2.67"}]}, {"whole_spin": "triplet", "tries": 160, "path": "The lowest found. A lower one may exist.", "stages": [{"saddle_between": "the reactants' complex and the product, by descents on the potential, whose saddle is like this one", "imaginary_mode_cm-1": "887i", "enthalpy_over_the_free_reactants_at_298_K_kJ_mol": {"ωB97M-V": 165.5, "PW6B95-D3(BJ)": 164.1, "PBE0-D3(BJ)": 158.4, "r²SCAN-D4": 147.1, "range": "18.4 kJ/mol, 12% of their mean size", "signs": "agree"}, "of_which_zero_point_kJ_mol": -1.8, "entropy_at_298_K_J_mol_K": -129.8, "parting": ["C–H 1.42 Å, order 0.39"], "forming": ["Mo–C 2.27 Å, order 0.65", "Mo–H 1.69 Å, order 0.57"], "charge_on_the_first_reactants_atoms_e": 0.08, "spin_on_them": 1.9, "structure_Å": "Mo 0.00 0.00 0.00; C -0.86 1.55 -1.76; H -1.78 1.36 -2.32; C -0.79 2.15 -0.47; H -1.62 2.59 0.08; C 0.59 2.21 -0.10; H 1.00 2.66 0.80; C 1.34 1.56 -1.12; H 2.43 1.46 -1.15; C 0.44 1.21 -2.17; H 0.71 0.70 -3.10; C -1.37 -1.71 -1.26; H -2.22 -1.44 -1.89; C -1.40 -1.87 0.16; H -2.30 -1.87 0.78; C -0.08 -2.21 0.58; H 0.22 -2.47 1.59; C 0.77 -2.15 -0.56; H 1.84 -2.39 -0.57; C -0.05 -1.90 -1.71; H 0.31 -1.80 -2.73; C 0.31 0.28 2.23; H 1.39 0.09 2.13; H -0.86 0.35 1.42; H 0.19 1.29 2.67; H -0.10 -0.45 2.94"}]}], "rates": {"whole_spin": "singlet", "°C": [100, 200, 300, 400], "log10_rate_constant_cm3_per_molecule_and_s": {"ωB97M-V": [-23.5, -21.5, -20.1, -19.0], "PW6B95-D3(BJ)": [-21.9, -20.2, -19.0, -18.1], "PBE0-D3(BJ)": [-22.0, -20.3, -19.1, -18.2], "r²SCAN-D4": [-21.4, -19.8, -18.7, -17.9], "range": [2.1, 1.7, 1.4, 1.1]}, "ωB97M-V_log10_chance_per_collision": [-14.3, -12.3, -10.9, -9.9], "ωB97M-V_limited_at_300_°C_by": "a saddle", "ωB97M-V_tunnelling_factor_at_the_highest_saddle": [1.7, 1.4, 1.2, 1.2]}, "doubts": ["A single product has to lose its energy in collisions, so at a reactor's low pressure the rate can be far lower, or the product may fall apart in another way.", "Some of these results are doubtful; see the notes after them."], "notes_on_the_results": {"doubts": ["The rate is the singlet path's, which the reactants in their lowest spins can reach only by a change of spin. That crossing wasn't calculated, and can make it far slower.", "The triplet path, which the reactants enter with no crossing, gives a log10 rate constant of -27.7 at 300 °C in ωB97M-V, which is what would remain if they never crossed on the way in."]}, "run_times": ["search over shapes, conformers and spins, with the learned potential OrbMol-v2, 2 runs (5 to 21 atoms): 9 to 271 s each on 4 vCPUs (AMD EPYC, Intel Xeon).", "ωB97X-D3(BJ) relaxations and vibrations, and single points in four functionals, in PySCF, 2 runs (21 to 26 atoms): 4,041 to 5,452 s each on 8 vCPUs (AMD EPYC).", "ωB97X-D3(BJ) relaxations and vibrations, and single points in four functionals, in PySCF (5 atoms): 15 s on 4 vCPUs (AMD EPYC).", "search over shapes, conformers and spins, with the learned potential OrbMol-v2 (26 atoms): 230 s on 16 vCPUs (AMD EPYC).", "search for a reaction's path, with the learned potential OrbMol-v2, 4 runs (26 atoms): 820 to 1,422 s each on 16 vCPUs (AMD EPYC, Intel Xeon).", "ωB97X-D3(BJ) saddle search and vibrations, and single points in four functionals, in PySCF, 2 runs (26 atoms): 3,188 to 5,758 s each on 8 vCPUs (AMD EPYC)."]}